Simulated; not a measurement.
{"material": "I-42m Cu₂CdGeSe₄(001) on P-4m2 AlGaAs₂(001) [zincblende (100)]", "family": "junctions of semiconductors and insulators", "design": {"substrate": "AlGaAs2", "film": "Cu2CdGeSe4", "fit": 1}, "method": "One abrupt interface between two stoichiometric slabs in vacuum, at 0 K, with the film strained to the substrate. Indices are on the axes of each space group's standard setting. Each crystal was relaxed beforehand in r²SCAN+rVV10 in VASP. The learned potential PET-MAD ranked its faces and endings, and with D3 chose the arrangement, and but for magnetic metals and some other magnets set the film's thinning and inner displacements and each slab's far face, which DFT holds as they are. r²SCAN+rVV10 in our DFT code (PAW, 480 eV, dipole correction) relaxed up to 6 Å on each side of the interface, and the same atoms of each slab alone, for up to three pairs of endings. The values are those of the pair with the highest work of separation less the cost of its two cuts, which is the potential's less what the bare slabs gain in DFT. Band edges are those of the unstrained bulk crystals in HSE06, plus any spin–orbit shift from r²SCAN in VASP, lined up by the atoms' potentials in each slab's middle, and followed to the interface along any field there.", "check_against_measurements": {"summary": "The valence offsets were compared with published measurements on 103 pairs, whatever face was measured, and the conduction offsets on 40, many of them derived from measured gaps. They were 0.91 and 0.93 eV off (root mean square). Half of the valence offsets were within 0.38 eV, but 19 missed by over 1 eV, and the worst by 3.9 eV. Sorted afterwards, those with a face that is said to be made neutral by a partly filled plane, or with a warning of a field, did no better than predicting no change, and those with a gap of over 6 eV were about 1.2 eV off. The work and the dipole are unchecked. About a fifth of the library was added after this comparison: most of its magnets, ordered alloys and semimetals, every crystal of over 24 atoms, and those with Pr, Nd or a noble gas.", "properties": {"valence offset": {"bar": "missed, with a mean error in a change of 0.92 eV, against a bar of 0.35 and 1.76 for predicting no change", "least_change_taken_as_resolved": "0.95 eV"}, "conduction offset": {"bar": "missed, with a mean error in a change of 0.70 eV, against a bar of 0.35 and 1.42 for predicting no change", "least_change_taken_as_resolved": "0.95 eV"}}}, "warnings": ["Under this face, AlGaAs₂'s ordered cell has planes with unlike shares of Ga and Al, where a random alloy's are alike. So its bare levels and the values belong to this ordering and ending, and needn't be the alloy's.", "AlGaAs₂ is a small ordered cell, which stands for a crystal whose mixed atoms are usually disordered. Its gap and band edges may differ from a random one's by a few tenths of an eV.", "Nothing tests how far the two crystals would react in time, or whether this interface could be grown. Other faces, endings or oxygen contents can give very different values."], "caution": "Some of these results are doubtful; see the notes after them.", "substrate": {"formula": "AlGaAs2", "space_group": "P-4m2", "lattice_lengths_A": [3.996, 3.996, 5.672], "face": "(001)", "cells_in_the_ending": 2, "outer_planes_before_relaxing": "Ga, As₂ at 1.4 Å, Al₂ at 2.8 Å", "on_the_relaxed_bare_face": "each element's outermost atom lies at a depth of 0.0 Å for Ga, 0.1 Å for As and 1.6 Å for Al", "hse06_gap_eV": 1.75, "r2scan_rvv10_gap_without_spin_orbit_coupling_eV": 1.46, "spin_orbit_coupling_included": true, "bare_ionisation_energy_eV": 5.21, "bare_electron_affinity_eV": 3.46}, "film": {"formula": "Cu2CdGeSe4", "space_group": "I-42m", "lattice_lengths_A": [5.754, 5.754, 11.037], "face": "(001)", "cells_in_the_ending": 1, "outer_planes_before_relaxing": "Cu, Se₂ at 1.3 Å, CdGe at 2.8 Å (the cut goes through a plane of Cu₂, and leaves it partly filled, with Cu)", "on_the_relaxed_bare_face": "each element's outermost atom lies at a depth of 0.0 Å for Cu, 0.1 Å for Se, 1.6 Å for Cd and 1.7 Å for Ge", "note": "The lattice lengths are the unstrained crystal's, and the bare levels the strained film's.", "hse06_gap_eV": 0.83, "r2scan_rvv10_gap_without_spin_orbit_coupling_eV": 0.17, "spin_orbit_coupling_included": true, "bare_ionisation_energy_eV": 5.26, "bare_electron_affinity_eV": 4.43}, "fit": "1 cell of Cu₂CdGeSe₄(001) on 2 of AlGaAs₂(001), with [100] along [110], in 31.9 Å² and 64 atoms; the film is strained by −1.8% and −1.8% in the plane and +2.5% along its normal", "values": {"valence_offset_eV": -0.77, "conduction_offset_eV": -1.69, "work_of_separation_J_per_m2": 1.2, "shortest_distance_across_A": 2.33, "interface_dipole_eV": -0.72, "alignment": "staggered (type II), with the lower conduction edge in Cu₂CdGeSe₄ and the higher valence edge in AlGaAs₂"}, "standard_errors": {"valence_offset_eV": 0.2, "conduction_offset_eV": 0.2, "interface_dipole_eV": 0.2}, "definitions": {"valence_offset_eV": "The film's valence edge less the substrate's.", "conduction_offset_eV": "The film's conduction edge less the substrate's.", "work_of_separation_J_per_m2": "The energy to part the interface into two relaxed slabs, with the film still strained.", "shortest_distance_across_A": "The shortest distance between an atom of the substrate and one of the film.", "interface_dipole_eV": "How far joining raises the film's levels against the substrate's, from where a common vacuum level puts them.", "standard_errors": "Rough allowances for tied endings, a field in a slab, charge in r²SCAN's bands or a semimetal's gap on the k-mesh. They aren't statistical, and leave out the method's own error."}, "search": ["the learned potential PET-MAD, with D3's dispersion, relaxed 32 placings, and has a work of separation of 1.19 J/m² for this one", "AlGaAs₂(001) is made neutral by a partly filled outer plane, and ends, before relaxing and in 2 cells of its face, in Ga, As₂ at 1.4 Å, Al₂ at 2.8 Å", "Cu₂CdGeSe₄ ends, before relaxing and in one cell of its face, in Cu, Se₂ at 1.3 Å, CdGe at 2.8 Å (the cut goes through a plane of Cu₂, and leaves it partly filled, with Cu)", "AlGaAs₂'s indices are on its ordered cell's axes, and its (001) is the (100) face of its parent zincblende"], "other_endings": [], "bonding": "shortest distance across 2.33 Å (Cu–As, the film's atom first); contacts within 1.17 times their covalent radii and 0.7 Å of both atoms' shortest: Cu–As 6.3 per nm² at 2.33–2.34 Å, Se–Ga 6.3 per nm² at 2.59–2.60 Å", "structure": {"cell_A": [[3.996, 3.996, 0.0], [-3.996, 3.996, 0.0], [0.0, 0.0, 56.0]], "symbols": "Ga As As Al Al As As Ga Ga As As Al Al As As Ga Ga As As Al Al As As Ga Ga As As Al Al As As Ga Cu Se Se Cd Ge Se Se Cu Cu Se Se Cd Ge Se Se Cu Cu Se Se Cd Ge Se Se Cu Cu Se Se Cd Ge Se Se Cu", "substrate_atoms": 32, "positions_from_the_learned_potential_A": [[4.0, 4.0, 6.61], [0.0, 5.71, 6.66], [-0.0, 2.28, 6.66], [-2.0, 5.99, 8.15], [2.0, 5.99, 8.16], [2.0, 3.99, 9.59], [-2.0, 3.99, 9.59], [0.0, 0.0, 11.0], [0.0, 4.0, 11.0], [0.0, 5.99, 12.43], [0.0, 2.0, 12.43], [2.0, 2.0, 13.84], [-2.0, 2.0, 13.84], [2.0, 4.0, 15.26], [-2.0, 4.0, 15.26], [0.0, 0.0, 16.68], [0.0, 4.0, 16.68], [0.0, 5.99, 18.1], [0.0, 2.0, 18.1], [2.0, 2.0, 19.51], [-2.0, 2.0, 19.51], [2.0, 4.0, 20.93], [-2.0, 4.0, 20.93], [-0.0, 0.0, 22.35], [-0.0, 4.0, 22.36], [0.01, 6.0, 23.77], [-0.01, 2.0, 23.77], [2.0, 2.0, 25.15], [-2.0, 2.0, 25.21], [2.12, 3.96, 26.59], [-2.12, 4.03, 26.59], [-0.0, 4.0, 27.67], [-0.01, 3.98, 49.39], [-2.23, 4.19, 49.32], [2.21, 3.78, 49.32], [1.99, 5.98, 47.85], [-2.01, 5.98, 47.76], [0.13, 2.0, 46.25], [-0.14, 5.98, 46.25], [-0.01, 7.98, 44.96], [-0.01, 3.99, 44.96], [1.99, 4.13, 43.66], [-2.01, 3.83, 43.66], [-2.0, 5.98, 42.13], [1.99, 5.98, 42.13], [0.14, 5.99, 40.6], [-0.16, 1.99, 40.61], [-0.01, 3.99, 39.3], [3.99, 3.99, 39.3], [-2.01, 4.13, 38.0], [1.99, 3.83, 38.0], [1.99, 5.98, 36.47], [-2.0, 5.98, 36.47], [0.14, 1.99, 34.95], [-0.16, 5.99, 34.95], [-0.01, 7.98, 33.67], [-0.0, 3.99, 33.65], [2.01, 4.16, 32.35], [-2.02, 3.82, 32.35], [1.99, 1.99, 30.9], [1.99, 5.99, 30.81], [0.09, 5.99, 29.32], [-0.1, 2.01, 29.32], [-3.99, 4.0, 27.99]], "relaxed_positions_A": [[4.0, 4.0, 6.61], [0.0, 5.71, 6.66], [-0.0, 2.28, 6.66], [-2.0, 5.99, 8.15], [2.0, 5.99, 8.16], [2.0, 3.99, 9.59], [-2.0, 3.99, 9.59], [0.0, 0.0, 11.0], [0.0, 4.0, 11.0], [0.0, 5.99, 12.43], [0.0, 2.0, 12.43], [2.0, 2.0, 13.84], [-2.0, 2.0, 13.84], [2.0, 4.0, 15.26], [-2.0, 4.0, 15.26], [0.0, 0.0, 16.68], [0.0, 4.0, 16.68], [0.0, 5.99, 18.1], [0.0, 2.0, 18.1], [2.0, 2.0, 19.51], [-2.0, 2.0, 19.51], [2.0, 4.0, 20.93], [-2.0, 4.0, 20.93], [-0.0, 0.0, 22.34], [-0.0, 4.0, 22.35], [0.01, 6.0, 23.76], [-0.01, 2.0, 23.76], [2.0, 2.0, 25.14], [-2.0, 2.0, 25.2], [2.11, 3.96, 26.6], [-2.11, 4.03, 26.6], [-0.0, 4.0, 27.67], [-0.01, 3.99, 49.41], [-2.22, 4.19, 49.34], [2.21, 3.79, 49.33], [2.0, 5.99, 47.86], [-2.0, 5.99, 47.78], [0.13, 2.0, 46.27], [-0.14, 5.98, 46.27], [-0.01, 7.99, 44.98], [-0.01, 3.99, 44.98], [1.99, 4.14, 43.67], [-2.0, 3.84, 43.67], [-2.0, 5.98, 42.15], [1.99, 5.99, 42.15], [0.15, 5.99, 40.62], [-0.15, 1.99, 40.63], [-0.01, 3.99, 39.32], [3.99, 3.99, 39.32], [-2.01, 4.14, 38.01], [1.99, 3.84, 38.02], [2.0, 5.98, 36.49], [-2.0, 5.99, 36.49], [0.15, 1.99, 34.96], [-0.15, 5.99, 34.97], [-0.0, 7.99, 33.68], [-0.0, 3.99, 33.65], [2.01, 4.16, 32.37], [-2.02, 3.83, 32.37], [1.99, 1.99, 30.9], [1.99, 5.99, 30.81], [0.09, 6.0, 29.32], [-0.1, 1.99, 29.32], [-4.0, 4.0, 27.98]], "largest_force_eV_per_A": 0.04}, "notes_on_the_results": {"known_limit": "Our DFT code often warns that a k-mesh, which is shifted off Γ, lacks the crystal's symmetry. For 107 bulk crystals with that warning, the HSE06 gaps were within 0.1 eV of VASP's. Its effect on the slabs is untested. ", "warnings": ["AlGaAs₂'s bare levels, and so the dipole, are those of its partly filled plane, and may be far from a real surface's. So may the line-up, where the crystals hardly bond.", "Cu₂CdGeSe₄'s bare levels, and so the dipole, are those of its partly filled plane, and may be far from a real surface's. So may the line-up, where the crystals hardly bond.", "In r²SCAN's narrower gaps the two crystals' bands overlap, so charge that passes between them may make the offsets too small.", "Alone, the slab of AlGaAs₂ has rearranged, moving an atom of Ga by 1.2 Å. Its bare levels are that slab's, and the work is measured against it.", "Alone, the slab of Cu₂CdGeSe₄ has rearranged, moving an atom of Cu by 1.2 Å. Its bare levels are that slab's, and the work is measured against it."]}, "run_times": ["structure search with the learned potential PET-MAD and D3 (64 atoms): 137 s on 16 vCPUs (AMD EPYC).", "r²SCAN+rVV10 potentials and edges of a bulk crystal in our DFT code, 2 runs (4 to 8 atoms): 7 to 15 s each on 16 vCPUs (AMD EPYC, Intel Xeon).", "HSE06 band edges of a bulk crystal in our DFT code, 2 runs (4 to 8 atoms): 9 to 19 s each on 16 vCPUs (AMD EPYC).", "r²SCAN+rVV10 relaxation of a slab in our DFT code, 3 runs (32 to 64 atoms): 37 to 295 s each on 16 vCPUs (Intel Xeon).", "r²SCAN+rVV10 single point of a slab in our DFT code, 3 runs (32 to 64 atoms): 26 to 93 s each on 16 vCPUs (Intel Xeon)."]}